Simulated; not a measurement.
{"formula": "KMoO3F", "space_group": "P2_1/m", "property": "band gap", "method": {"name": "HSE06, without phonons or spin–orbit coupling, but for the values that name the coupling", "program": "dft"}, "notes": ["HSE06's band edges were sought on its k-mesh, at points where the ground state's bands lie at or near their edges, and where its own levels pointed to a narrower gap. So a place that symmetry doesn't fix is usually taken from those bands, and is only rough.", "Coordinates of k are in the reciprocal axes of the conventional cell."], "values": {"band_gap_eV": 4.77, "gap_type": "indirect, but nearly direct", "valence_top_at": "zone-boundary point k = (0, 0.5, 0)", "conduction_bottom_at": "near k = (0.46, 0.38, 0.05)", "least_direct_gap_eV": 4.78, "least_direct_gap_at": "near k = (0.5, 0.4, 0)", "band_gap_with_spin_orbit_eV": 4.74}, "structure": {"cell": {"a": 6.854, "b": 3.733, "c": 7.761, "beta": 106.29}, "sites": [["K", "2e", 0.084, 0.25, 0.242], ["Mo", "2e", 0.3993, 0.25, 0.8091], ["O", "2e", 0.2121, 0.25, 0.6103], ["O", "2e", 0.5843, 0.25, 0.1135], ["O", "2e", 0.6174, 0.25, 0.7421], ["F", "2e", 0.1685, 0.25, 0.9363]], "relaxed_in": "r²SCAN", "starting_structure": "a guess, made by putting other elements into another crystal's structure, and relaxing or resizing it with learned potentials"}, "ground_state": {"method": "r²SCAN", "program": "dft", "energy_above_hull_meV_per_atom": 6, "band_gap_eV": 3.62, "magnetic_order": "none"}, "notes_on_the_results": {"notes": ["The gap with spin–orbit coupling is HSE06's, less the 0.03 eV that the coupling takes from the gap in r²SCAN on this structure."], "on_the_method": {"known_error": "In our tests on 35 oxides of early transition metals to which it gave over 4 eV, HSE06's gap was always wider than the measured one, mostly an edge of absorption, by 1.0 eV on average."}}, "run_times": {"this_property": ["HSE06 single point with band energies (12 atoms, 45 k-points, bands at 12 k-points): 26 s on 16 vCPUs (Intel Xeon).", "r²SCAN+SOC single point with band energies (12 atoms, 50 k-points, with a search for the band edges over many further k-points): 12 s on 16 vCPUs (Intel Xeon).", "Together these used 10 vCPU-minutes.", "Of these, the runs added for a study of the band edges with spin–orbit coupling (methods run: r²SCAN+SOC) used 3.2 vCPU-minutes.", "A calculation may also rest on runs that weren't added for it."]}}